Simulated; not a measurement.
{"capacitor": "A film of tetragonal (P4mm) BaTiO₃ (001), 17 cation planes thick, ending in BaO, at the polar bulk's lattice, between Cr(001) electrodes", "method": "Plane-wave PAW r²SCAN+rVV10 and HSE06 in VASP, in a shorted, periodic stack, from interfaces that the learned potential PET-MAD proposed.", "no_result": "The electrons didn't reach self-consistency. ", "run_times": ["search for an interface's structure with the learned potential PET-MAD, 2 runs (31 atoms): 34 to 38 s each on 8 vCPUs (Intel Xeon).", "first relaxation of a capacitor with the learned potential PET-MAD (56 atoms): 13 s on 8 vCPUs (Intel Xeon).", "PBEsol single points of a capacitor, and of a crystal that repeats its film's middle, in Quantum ESPRESSO (56 atoms): 773 s on 32 vCPUs (AMD EPYC)."]}